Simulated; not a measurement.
{"formula": "AgSbO(SeO3)2", "space_group": "Cmcm", "property": "Bader charges", "method": {"name": "r²SCAN+rVV10, with Bader's analysis of the density", "program": "our DFT code", "known_error": "In our tests on over 100 crystals, our DFT code's and VASP's mean charges of an element differed by 0.01 e in the median, and by about 0.3 e at most, in perchlorates, where our DFT code's match a calculation with all the electrons."}, "notes": ["Sites are numbered by element in the order of the structure's list, and are given only where an element's atoms differ by 0.05 e or more.", "A Bader charge is not an oxidation state: in a salt it's usually smaller, and in an alloy it also counts how the atoms share the space.", "Our own script averages the atoms' charges, and gives any maximum of the density on a bond between two like atoms of a non-metal or metalloid to those atoms.", "The values leave out spin–orbit coupling.", "The remaining notes are on the crystal's structure and ground state.", "r²SCAN+rVV10 puts Cu's and Ag's filled d levels too high, so such a compound's gap is typically 0.8 to 1.5 eV too narrow, and can close."], "values": {"mean_charges_e": {"Ag": 0.75, "Sb": 3.16, "Se": 2.15, "O": -1.17}, "charges_of_unlike_sites_e": {"O1": -1.25, "O2": -1.1, "O3": -1.19}, "mean_basin_volumes_Å3": {"Ag": 19.6, "Sb": 8.8, "Se": 12.9, "O": 13.6}}, "structure": {"cell": {"a": 10.713, "b": 7.802, "c": 7.149}, "sites": [["Ag", "4a", 0, 0, 0], ["Sb", "4b", 0, 0.5, 0], ["Se", "8g", 0.2122, 0.2418, 0.25], ["O", "4c", 0, 0.5945, 0.25], ["O", "8g", 0.1516, 0.046, 0.25], ["O", "16h", 0.1305, 0.3252, 0.056]], "relaxed_in": "r²SCAN+rVV10", "starting_structure": "a guess, made by putting other elements into another crystal's structure, and relaxing or resizing it with learned potentials"}, "ground_state": {"method": "r²SCAN+rVV10", "program": "our DFT code", "energy_above_hull_meV_per_atom": 0, "magnetic_order": "none"}, "run_times": {"this_property": ["Our DFT code, r²SCAN+rVV10 single point with Bader charges (22 atoms, 144 k-points): 14 s on 16 vCPUs (AMD EPYC)."]}}